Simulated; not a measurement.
{"material": "P2₁/m MoTe₂(001) on R3m GeTe(11-20)", "family": "metals on semiconductors and insulators", "design": {"substrate": "GeTe", "film": "MoTe2 P2_1/m", "fit": 1}, "method": "One abrupt interface between two stoichiometric slabs in vacuum, at 0 K, with the film strained to the substrate. Indices are on the axes of each space group's standard setting. Each crystal was relaxed beforehand in r²SCAN+rVV10 in VASP. The learned potential PET-MAD ranked its faces and endings, and with D3 chose the arrangement, and but for magnetic metals and some other magnets set the film's thinning and inner displacements and each slab's far face, which DFT holds as they are. r²SCAN+rVV10 in our DFT code (PAW, 480 eV, dipole correction) relaxed up to 6 Å on each side of the interface, and the same atoms of each slab alone, for up to three pairs of endings. The values are those of the pair with the highest work of separation less the cost of its two cuts, which is the potential's less what the bare slabs gain in DFT. Band edges are those of the unstrained bulk crystals in HSE06, plus any spin–orbit shift, lined up by the atoms' potentials in each slab's middle, and followed to the interface along any field there. The spin–orbit shifts of GeTe are HSE06's own, on that build. They're how far the whole zone's edges move, against the mean potential, when the coupling is turned on.", "check_against_measurements": {"summary": "The barriers were compared with published measurements on 249 pairs, whatever face was measured and with a pair's two barriers related by its measured gap, and were 0.45 eV off for electrons and 0.53 for holes (root mean square), with the largest misses on wide gaps. Their differences between two substrates under one metal beat predicting none, though for electrons only narrowly without the gaps of over 5 eV, but those between two metals on one substrate didn't: they were 0.44 eV off against 0.38, though 70% of those measured at 0.2 eV or more had the right sign. The works were compared with those of 62 pairs, mostly from liquid drops on ceramics or glass and then raised by 28% (the median by which the solid metals' calculated surface energies exceed their liquids' measured surface tensions), and were 0.76 J/m² too high on average, most of all on nitrides, SiC and diamond, and their differences were worse than predicting none (1.04 against 0.54 J/m²). The dipole is unchecked. Where two metals' barriers were calculated to differ by 0.65 eV or more, the measured difference was typically a third of that, so a ranking of metals is the calculation's, and may not hold in real contacts. The 25 electron barriers that were calculated at 0.6 eV or less, with 1.5 eV or more for holes, were 0.5 eV too low on average. About a fifth of the library was added after this comparison: most of its magnets, ordered alloys and semimetals, every crystal of over 24 atoms, and those with Pr, Nd or a noble gas. Eleven electron barriers with those metals, seven of them Cr's, were then 0.77 eV off, or 0.43 without Cr on BN, which was 2.2 eV too low. Three more were stopped unfinished.", "properties": {"electron barrier": {"bar": "missed, with an error in a change of substrate of 0.63 eV, against a bar of 0.40 and 1.31 for predicting no change", "least_change_taken_as_resolved": "0.65 eV"}, "hole barrier": {"bar": "missed, with an error in a change of substrate of 0.80 eV, against a bar of 0.40 and 1.71 for predicting no change", "least_change_taken_as_resolved": "0.8 eV"}}, "failed": {"a barrier's change between two metals on one substrate": "an error of 0.44 eV, against a bar of 0.40 and 0.38 for predicting no change", "work of separation": "an error in a change of 1.04 J/m², against a bar of 0.45 and 0.54 for predicting no change"}}, "known_limit": "Against measurements of liquid metals on crystals with a gap, this method's works of separation did worse than predicting no change. They are those of ideal, clean faces, and can be many times the measured ones, above all on diamond, SiC and nitrides. Our DFT code often warns that a k-mesh, which is shifted off Γ, lacks the crystal's symmetry. For 107 bulk crystals with that warning, the HSE06 gaps were within 0.1 eV of VASP's. Its effect on the slabs is untested.", "warnings": ["Nothing tests how far the two crystals would react in time, or whether this interface could be grown. Other faces, endings or oxygen contents can give very different values."], "caution": "Some of these results are doubtful; see the notes after them.", "substrate": {"formula": "GeTe", "space_group": "R3m", "lattice_lengths_A": [4.177, 4.177, 10.751], "face": "(11-20)", "cells_in_the_ending": 1, "outer_planes_before_relaxing": "GeTe, GeTe at 2.1 Å", "on_the_relaxed_bare_face": "each element's outermost atom lies at a depth of 0.0 Å for Te and 0.2 Å for Ge", "hse06_gap_eV": 0.6, "r2scan_rvv10_gap_without_spin_orbit_coupling_eV": 0.55, "spin_orbit_coupling_included": true, "bare_ionisation_energy_eV": 4.66, "bare_electron_affinity_eV": 4.06}, "film": {"formula": "MoTe2", "space_group": "P2_1/m", "lattice_lengths_A": [6.331, 3.497, 14.167], "face": "(001)", "cells_in_the_ending": 1, "outer_planes_before_relaxing": "Te, Te at 0.6 Å, Mo₂ at 2.1 Å", "on_the_relaxed_bare_face": "each element's outermost atom lies at a depth of 0.0 Å for Te and 2.0 Å for Mo", "note": "The lattice lengths are the unstrained crystal's, and the bare levels the strained film's.", "bare_work_function_eV": 4.63}, "fit": "6 cells of MoTe₂(001) on 5 of GeTe(11-20), with [010] along [4-40-1], in 129.6 Å² and 182 atoms; the film is strained by +0.5% and −2.9% in the plane and +2.1% along its normal", "values": {"electron_barrier_eV": 0.63, "hole_barrier_eV": -0.03, "work_of_separation_J_per_m2": 0.29, "shortest_distance_across_A": 3.47, "interface_dipole_eV": -0.05}, "standard_errors": {"electron_barrier_eV": 0.2, "hole_barrier_eV": 0.2, "interface_dipole_eV": 0.2, "shortest_distance_across_A": 0.01}, "definitions": {"electron_barrier_eV": "The substrate's conduction edge less the Fermi level.", "hole_barrier_eV": "The Fermi level less the substrate's valence edge.", "work_of_separation_J_per_m2": "The energy to part the interface into two relaxed slabs, with the film still strained.", "shortest_distance_across_A": "The shortest distance between an atom of the substrate and one of the film.", "interface_dipole_eV": "How far joining raises the film's levels against the substrate's, from where a common vacuum level puts them.", "standard_errors": "Rough allowances for tied endings, a field in a slab, charge in r²SCAN's bands or a semimetal's gap on the k-mesh. They aren't statistical, and leave out the method's own error."}, "search": ["the learned potential PET-MAD, with D3's dispersion, relaxed 32 placings of 2 pairs of endings, and has a work of separation of 0.34 J/m² for this one", "GeTe ends, before relaxing and in one cell of its face, in GeTe, GeTe at 2.1 Å", "MoTe₂ ends, before relaxing and in one cell of its face, in Te, Te at 0.6 Å, Mo₂ at 2.1 Å"], "other_endings": ["in the same DFT with MoTe₂ ending in another arrangement of the same planes, which ranks 0.00 J/m² behind: electron barrier 0.63 eV, hole barrier −0.03 eV, dipole −0.04 eV and work of separation 0.29 J/m², with a bare work function of 4.65 eV for MoTe₂ and Te–Ge nearest across (its joined cell's furthest atom, of Ge, moved 0.43 Å; less sure, for charge in r²SCAN's own bands and a negative barrier)", "another pair of endings ties with the first, in this ranking or in the potential's alone, so its values could have come first"], "bonding": "shortest distance across 3.47 Å (Te–Ge, the film's atom first); contacts within 1.17 times their covalent radii and 0.7 Å of both atoms' shortest: none", "structure": {"cell_A": [[-8.358, 6.002, 0.0], [-4.881, -12.004, 0.0], [0.0, 0.0, 50.4]], "symbols": "Ge Te Ge Te Ge Te Ge Te Ge Te Ge Te Ge Te Ge Te Ge Te Ge Te Ge Te Ge Te Ge Te Ge Te Ge Te Ge Te Ge Te Ge Te Ge Te Ge Te Ge Te Ge Te Ge Te Ge Te Ge Te Ge Te Ge Te Ge Te Ge Te Ge Te Ge Te Ge Te Ge Te Ge Te Ge Te Ge Te Ge Te Ge Te Ge Te Ge Te Ge Te Ge Te Ge Te Ge Te Ge Te Ge Te Ge Te Ge Te Ge Te Ge Te Ge Te Ge Te Ge Te Ge Te Ge Te Te Te Mo Mo Te Te Te Te Mo Mo Te Te Te Te Mo Mo Te Te Te Te Mo Mo Te Te Te Te Mo Mo Te Te Te Te Mo Mo Te Te Te Te Mo Mo Te Te Te Te Mo Mo Te Te Te Te Mo Mo Te Te Te Te Mo Mo Te Te Te Te Mo Mo Te Te Te Te Mo Mo Te Te", "substrate_atoms": 110, "positions_from_the_learned_potential_A": [[-4.62, 0.07, 7.84], [-4.82, -3.24, 7.57], [-6.84, -3.07, 9.45], [-6.84, -0.22, 9.64], [-4.41, 0.08, 11.92], [-4.78, -3.21, 11.84], [-6.64, -3.01, 13.9], [-6.79, -0.21, 13.9], [-4.34, -0.01, 15.99], [-4.77, -3.21, 15.99], [-6.64, -3.01, 18.08], [-6.79, -0.21, 18.08], [-4.34, -0.01, 20.17], [-4.77, -3.21, 20.17], [-6.64, -3.01, 22.26], [-6.79, -0.21, 22.26], [-4.4, 0.07, 24.28], [-4.79, -3.2, 24.32], [-6.85, -3.05, 26.65], [-6.81, -0.21, 26.58], [-4.57, 0.09, 28.43], [-4.79, -3.23, 28.45], [-9.22, -5.93, 7.84], [-4.53, 2.76, 7.57], [-6.56, 2.94, 9.45], [-11.44, -6.22, 9.64], [-9.01, -5.92, 11.92], [-4.5, 2.79, 11.84], [-6.36, 2.99, 13.9], [-11.39, -6.21, 13.9], [-8.94, -6.01, 15.99], [-4.49, 2.79, 15.99], [-6.36, 2.99, 18.08], [-11.39, -6.21, 18.08], [-8.94, -6.01, 20.17], [-4.49, 2.79, 20.17], [-6.36, 2.99, 22.26], [-11.39, -6.21, 22.26], [-8.99, -5.93, 24.27], [-4.5, 2.8, 24.31], [-6.54, 2.96, 26.67], [-11.46, -6.21, 26.54], [-9.22, -5.91, 28.37], [-4.49, 2.79, 28.53], [-0.3, 0.07, 7.84], [-8.85, 2.76, 7.57], [-2.52, -3.07, 9.45], [-2.52, -0.22, 9.64], [-4.97, -11.93, 11.92], [-8.82, 2.79, 11.84], [-2.32, -3.01, 13.9], [-2.47, -0.21, 13.9], [-0.02, -0.01, 15.99], [-8.81, 2.79, 15.99], [-2.32, -3.01, 18.08], [-2.47, -0.21, 18.08], [-0.02, -0.01, 20.17], [-8.81, 2.79, 20.17], [-2.32, -3.01, 22.26], [-2.47, -0.21, 22.26], [-4.96, -11.93, 24.27], [-8.81, 2.79, 24.31], [-2.5, -3.06, 26.62], [-2.51, -0.21, 26.56], [-0.29, 0.13, 28.4], [-8.85, 2.81, 28.51], [-4.9, -5.93, 7.84], [-5.1, -9.24, 7.57], [-7.12, -9.07, 9.45], [-7.12, -6.22, 9.64], [-4.69, -5.92, 11.92], [-5.06, -9.21, 11.84], [-6.92, -9.02, 13.9], [-7.07, -6.21, 13.9], [-4.62, -6.01, 15.99], [-5.05, -9.21, 15.99], [-6.92, -9.02, 18.08], [-7.07, -6.21, 18.08], [-4.62, -6.01, 20.17], [-5.05, -9.21, 20.17], [-6.92, -9.02, 22.26], [-7.07, -6.21, 22.26], [-4.68, -5.93, 24.29], [-5.06, -9.21, 24.3], [-7.14, -9.04, 26.61], [-7.09, -6.21, 26.55], [-4.88, -5.91, 28.43], [-5.06, -9.19, 28.39], [-8.94, 0.07, 7.84], [-9.13, -3.24, 7.57], [-11.16, -3.07, 9.45], [-2.8, -6.22, 9.64], [-8.73, 0.08, 11.92], [-9.1, -3.21, 11.84], [-10.96, -3.01, 13.9], [-2.75, -6.21, 13.9], [-8.66, -0.01, 15.99], [-9.09, -3.21, 15.99], [-10.96, -3.01, 18.08], [-2.75, -6.21, 18.08], [-8.66, -0.01, 20.17], [-9.09, -3.21, 20.17], [-10.96, -3.01, 22.26], [-2.75, -6.21, 22.26], [-8.71, 0.07, 24.28], [-9.08, -3.2, 24.29], [-11.12, -3.05, 26.61], [-2.81, -6.22, 26.54], [-8.94, 0.12, 28.4], [-9.16, -3.22, 28.54], [-9.97, -1.64, 42.83], [-9.43, 1.87, 42.27], [-3.39, -7.19, 40.86], [-8.96, -0.39, 40.66], [-11.28, -3.45, 39.29], [-10.75, 0.06, 38.7], [-4.62, -8.87, 35.74], [-9.68, -1.38, 35.17], [-11.19, -3.31, 33.78], [-10.15, 0.89, 33.59], [-3.3, -7.06, 32.17], [-8.34, 0.42, 31.65], [-0.56, -0.64, 42.83], [-4.91, -9.13, 42.27], [-2.34, -0.19, 40.86], [-12.8, -5.39, 40.66], [-1.87, -2.45, 39.29], [-6.22, -10.94, 38.7], [-3.56, -1.87, 35.76], [-0.27, -0.38, 35.15], [-1.78, -2.32, 33.78], [-5.62, -10.12, 33.57], [-2.26, -0.06, 32.17], [-12.18, -4.58, 31.61], [-7.18, -3.64, 42.83], [-6.65, -0.13, 42.27], [-8.96, -3.19, 40.86], [-6.18, -2.39, 40.66], [-8.49, -5.45, 39.29], [-7.96, -1.94, 38.7], [-10.18, -4.85, 35.76], [-6.87, -3.38, 35.18], [-8.39, -5.32, 33.8], [-7.34, -1.11, 33.62], [-8.86, -3.05, 32.27], [-5.58, -1.54, 31.65], [-6.13, 3.36, 42.83], [-10.48, -5.13, 42.27], [-7.91, 3.81, 40.86], [-10.01, -7.39, 40.66], [-7.44, 1.55, 39.29], [-11.79, -6.94, 38.7], [-9.15, 2.14, 35.76], [-5.84, 3.63, 35.18], [-7.35, 1.69, 33.81], [-11.18, -6.11, 33.6], [-7.81, 3.95, 32.22], [-9.4, -6.57, 31.64], [-4.39, -5.64, 42.83], [-3.86, -2.13, 42.27], [-6.18, -5.19, 40.86], [-3.39, -4.39, 40.66], [-5.71, -7.45, 39.29], [-5.18, -3.94, 38.7], [-7.38, -6.86, 35.77], [-4.1, -5.38, 35.15], [-5.61, -7.32, 33.77], [-4.57, -3.11, 33.59], [-6.08, -5.06, 32.18], [-2.79, -3.57, 31.62], [-3.35, 1.36, 42.83], [-7.7, -7.13, 42.27], [-5.13, 1.81, 40.86], [-7.22, -9.39, 40.66], [-4.66, -0.45, 39.29], [-9.01, -8.94, 38.7], [-6.34, 0.15, 35.78], [-3.04, 1.62, 35.17], [-4.56, -0.32, 33.81], [-8.4, -8.11, 33.61], [-5.04, 1.95, 32.26], [-6.65, -8.57, 31.63]], "relaxed_positions_A": [[-4.62, 0.07, 7.84], [-4.82, -3.24, 7.57], [-6.84, -3.07, 9.45], [-6.84, -0.22, 9.64], [-4.41, 0.08, 11.92], [-4.78, -3.21, 11.84], [-6.64, -3.01, 13.9], [-6.79, -0.21, 13.9], [-4.34, -0.01, 15.99], [-4.77, -3.21, 15.99], [-6.64, -3.01, 18.08], [-6.79, -0.21, 18.08], [-4.34, -0.01, 20.17], [-4.77, -3.21, 20.17], [-6.64, -3.01, 22.26], [-6.79, -0.21, 22.26], [-4.42, 0.08, 24.23], [-4.79, -3.21, 24.31], [-6.88, -3.05, 26.58], [-6.83, -0.19, 26.52], [-4.6, 0.15, 28.37], [-4.85, -3.23, 28.42], [-9.22, -5.93, 7.84], [-4.53, 2.76, 7.57], [-6.56, 2.94, 9.45], [-11.44, -6.22, 9.64], [-9.01, -5.92, 11.92], [-4.5, 2.79, 11.84], [-6.36, 2.99, 13.9], [-11.39, -6.21, 13.9], [-8.94, -6.01, 15.99], [-4.49, 2.79, 15.99], [-6.36, 2.99, 18.08], [-11.39, -6.21, 18.08], [-8.94, -6.01, 20.17], [-4.49, 2.79, 20.17], [-6.36, 2.99, 22.26], [-11.39, -6.21, 22.26], [-9.02, -5.93, 24.23], [-4.51, 2.79, 24.32], [-6.57, 2.95, 26.61], [-11.48, -6.2, 26.47], [-9.24, -5.88, 28.25], [-4.53, 2.82, 28.48], [-0.3, 0.07, 7.84], [-8.85, 2.76, 7.57], [-2.52, -3.07, 9.45], [-2.52, -0.22, 9.64], [-4.97, -11.93, 11.92], [-8.82, 2.79, 11.84], [-2.32, -3.01, 13.9], [-2.47, -0.21, 13.9], [-0.02, -0.01, 15.99], [-8.81, 2.79, 15.99], [-2.32, -3.01, 18.08], [-2.47, -0.21, 18.08], [-0.02, -0.01, 20.17], [-8.81, 2.79, 20.17], [-2.32, -3.01, 22.26], [-2.47, -0.21, 22.26], [-4.99, -11.92, 24.22], [-8.82, 2.79, 24.32], [-2.52, -3.06, 26.59], [-2.53, -0.2, 26.52], [-0.32, 0.12, 28.33], [-8.87, 2.78, 28.48], [-4.9, -5.93, 7.84], [-5.1, -9.24, 7.57], [-7.12, -9.07, 9.45], [-7.12, -6.22, 9.64], [-4.69, -5.92, 11.92], [-5.06, -9.21, 11.84], [-6.92, -9.02, 13.9], [-7.07, -6.21, 13.9], [-4.62, -6.01, 15.99], [-5.05, -9.21, 15.99], [-6.92, -9.02, 18.08], [-7.07, -6.21, 18.08], [-4.62, -6.01, 20.17], [-5.05, -9.21, 20.17], [-6.92, -9.02, 22.26], [-7.07, -6.21, 22.26], [-4.71, -5.92, 24.23], [-5.06, -9.21, 24.3], [-7.15, -9.05, 26.57], [-7.11, -6.19, 26.48], [-4.91, -5.89, 28.35], [-5.09, -9.21, 28.38], [-8.94, 0.07, 7.84], [-9.13, -3.24, 7.57], [-11.16, -3.07, 9.45], [-2.8, -6.22, 9.64], [-8.73, 0.08, 11.92], [-9.1, -3.21, 11.84], [-10.96, -3.01, 13.9], [-2.75, -6.21, 13.9], [-8.66, -0.01, 15.99], [-9.09, -3.21, 15.99], [-10.96, -3.01, 18.08], [-2.75, -6.21, 18.08], [-8.66, -0.01, 20.17], [-9.09, -3.21, 20.17], [-10.96, -3.01, 22.26], [-2.75, -6.21, 22.26], [-8.73, 0.08, 24.24], [-9.09, -3.22, 24.3], [-11.15, -3.06, 26.55], [-2.84, -6.2, 26.48], [-8.98, 0.11, 28.28], [-9.17, -3.21, 28.47], [-10.0, -1.68, 42.97], [-9.47, 1.83, 42.41], [-3.43, -7.23, 41.01], [-9.0, -0.43, 40.81], [-11.32, -3.49, 39.43], [-10.78, 0.02, 38.84], [-4.61, -8.85, 35.77], [-9.7, -1.36, 35.2], [-11.18, -3.31, 33.82], [-10.15, 0.9, 33.62], [-3.29, -7.05, 32.21], [-8.35, 0.41, 31.69], [-0.6, -0.68, 42.97], [-4.95, -9.17, 42.41], [-2.38, -0.23, 41.01], [-12.83, -5.43, 40.81], [-1.91, -2.49, 39.43], [-6.26, -10.98, 38.84], [-3.54, -1.85, 35.79], [-0.29, -0.36, 35.19], [-1.78, -2.31, 33.8], [-5.62, -10.11, 33.6], [-2.25, -0.05, 32.2], [-12.18, -4.6, 31.66], [-7.22, -3.68, 42.97], [-6.68, -0.17, 42.41], [-9.0, -3.23, 41.01], [-6.21, -2.43, 40.81], [-8.53, -5.49, 39.43], [-8.0, -1.98, 38.84], [-10.16, -4.82, 35.8], [-6.88, -3.38, 35.22], [-8.39, -5.32, 33.84], [-7.35, -1.11, 33.67], [-8.84, -3.05, 32.29], [-5.6, -1.56, 31.68], [-6.17, 3.32, 42.97], [-10.52, -5.17, 42.41], [-7.95, 3.77, 41.01], [-10.05, -7.43, 40.81], [-7.48, 1.51, 39.43], [-11.83, -6.98, 38.84], [-9.13, 2.17, 35.78], [-5.85, 3.63, 35.22], [-7.35, 1.69, 33.84], [-11.19, -6.11, 33.66], [-7.79, 3.96, 32.25], [-9.42, -6.58, 31.69], [-4.43, -5.69, 42.97], [-3.9, -2.17, 42.41], [-6.21, -5.23, 41.01], [-3.43, -4.43, 40.81], [-5.74, -7.49, 39.43], [-5.21, -3.98, 38.84], [-7.37, -6.84, 35.8], [-4.11, -5.38, 35.19], [-5.62, -7.31, 33.8], [-4.57, -3.11, 33.62], [-6.08, -5.05, 32.22], [-2.8, -3.58, 31.65], [-3.38, 1.32, 42.97], [-7.73, -7.17, 42.41], [-5.17, 1.77, 41.01], [-7.26, -9.43, 40.81], [-4.7, -0.49, 39.43], [-9.05, -8.98, 38.84], [-6.33, 0.17, 35.82], [-3.05, 1.62, 35.21], [-4.56, -0.31, 33.84], [-8.41, -8.12, 33.66], [-5.02, 1.95, 32.28], [-6.67, -8.57, 31.66]], "largest_force_eV_per_A": 0.062}, "notes_on_the_results": {"warnings": ["The Fermi level has reached r²SCAN's own valence band, whose carriers hold it back, so the barriers are less sure. The edges are read just behind the relaxed atoms.", "A negative barrier's size isn't reliable, since the edges were corrected after the charge had settled, and the k-mesh misses the band's extremum. It means that there is little or no barrier, and that the other is about the gap.", "MoTe₂ has few states at its Fermi level, which its faces, strain or doping can therefore move, and it's calculated without spin–orbit coupling.", "The comparison with measurements had no search of the whole zone, and took every spin–orbit shift from r²SCAN, so it doesn't test how the edges of GeTe are found here."]}, "run_times": ["structure search with the learned potential PET-MAD and D3 (182 atoms): 303 s on 16 vCPUs (AMD EPYC).", "r²SCAN+rVV10 potentials and edges of a bulk crystal in our DFT code (2 atoms): 11 s on 16 vCPUs (AMD EPYC).", "HSE06 band edges of a bulk crystal in our DFT code (2 atoms): 11 s on 16 vCPUs (AMD EPYC).", "r²SCAN+rVV10 relaxation of a slab in our DFT code, 5 runs (72 to 182 atoms): 103 to 1,441 s each on 16 vCPUs (AMD EPYC, Intel Xeon).", "r²SCAN+rVV10 single point of a slab in our DFT code, 2 runs (182 atoms): 415 to 469 s each on 60 vCPUs (AMD EPYC, Intel Xeon).", "r²SCAN+rVV10 single point of a slab in our DFT code, 3 runs (72 to 110 atoms): 123 to 355 s each on 16 vCPUs (Intel Xeon).", "HSE06 band edges of GeTe, at listed points and over the zone, in our DFT code (2 atoms): 11 s on 16 vCPUs (AMD EPYC).", "HSE06 band edges of GeTe over the zone, without and with spin–orbit coupling, each started from r²SCAN, in our DFT code (2 atoms): 110 s on 16 vCPUs (Intel Xeon)."]}